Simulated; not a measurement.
{"series": "Thermal ALD on δ-Ni₂Si(100) with SiH2Cl2", "what_changes": "the metal's precursor", "about": "These values are gathered from the members' own records, and the series may have further members that aren't given here. A pair of members is compared in the methods that have both. The methods disagree on it if two put it in opposite orders, each by more than any stated margin, and it's otherwise too close to tell if one is within that margin. Signs are counted likewise. A percentage is null where the mean size is within the margin. Agreement between methods doesn't show that they're right.", "quantities": [{"quantity": "the lowest temperature at which the film grows, limited or not, in K", "methods_and_checks": ["Our own mean-field simulations of thermal ALD on one face of the film, every 25 °C from 50 to 650 °C, with rate constants from plane-wave DFT: rev-vdW-DF2's structures and vibrations, and each functional's single points. Doses are 10 Pa of the precursor for 2 s and 100 Pa of each co-reactant for 10 s. optB88-vdW is close kin to rev-vdW-DF2, and RPBE has no dispersion, which can give a molecule a false barrier to landing. The model has only the film's own surface and buries free carbon only where a quantity says so, so it can miss the decomposition that ends a real window. It assumes that by-products never return, so that an uphill cycle can run, that a dose of Si or B limits itself, and that just one layer of a compound film can react in a cycle, and mixes freely. It also assumes that H and a co-reactant's own species don't crowd the precursor's, though in DFT's layers they do. Many windows rest on that, so a note gives rev-vdW-DF2's value with shared crowding where it differs. Each cycle has its own list of steps, whose choice can change a carbon-bearing precursor's growth hundreds of times, and decide whether there is any. A full layer can jam, since a step's products need their whole size in it, which can give a false lack of growth. Growth can be very sensitive to those sizes: making one residue 7% smaller cut one cycle's a hundredfold, and giving fragments that differ only in H their own sizes, in place of one, moved some onsets by over 200 K, in several functionals alike. Growth counts as the film's where it's near its composition, the precursor doesn't go on depositing with its residues, and no one foreign solid stays favoured, with over one atom a nm² of its foreign elements on the face, through all the doses (in unlimited growth, the precursor's) of the last cycle, or of most of the last ones where they swing. One usually is after some dose, so a real film may be impure. Growth doesn't count as self-limited where a longer dose of the precursor, or of a co-reactant with Al or Zn, was found to raise the deposit steeply, to several layers. All four functionals put every checked deposition from a halide, a carbonyl or RuO4 too far uphill, by about half of its enthalpy's mean size, so a lack of growth, or etching, may be false even where they agree. This model missed our pass mark against published processes (70% of each outcome right, and temperatures within 50 K, better than guessing their median and 75% in order). So did an earlier version, whose cases guided its changes. It ran at its own doses, on flat faces, and is fitted to no case, but wasn't built blind to any. Growth counted, self-limited or not, at any temperature that the paper tried, unless one foreign solid stayed favoured. The figures are rev-vdW-DF2's. Its new cases are too few for a pass. Of 6 processes that grew the metal, it grew it in 3, but all of those are just old cases with one more dose. In 6 that grew an oxide or a nitride, it grew no metal, but nothing else either. For 7 precursors, its temperatures of decomposition were a mean 219 K from the published ones (42% of the absolute temperature; +162 K with its sign), or 120 K (23%; +40 K) if their carbon can become graphite, against 85 K for guessing their median. Many of the published ones are only upper bounds, and one is disputed. On the old cases, which are no test of the changes, it grew the metal in 19 of the 24 that did (RPBE in 4, and rev-vdW-DF2 in 2 if every adsorbate crowds every other), and wrongly in 3 of the 11 that didn't. It was off by 78 K (16%; +58 K) in 18 lowest reported temperatures of growth, against 47 K for guessing, and by 267 K (50%; +255 K) in 8 of decomposition, or 126 K (24%; +37 K) with graphite, against 86 K. Temperatures outside 50 to 650 °C count as those ends, and without graphite 9 of the 15 precursors didn't decompose below 650 °C. Most of the processes that grew the metal burn the ligands of Ru, Rh or Ir, and none confirms the model's growth from a chloride, or of a silicide or an aluminide. The model also missed our pass mark on published processes for Co, Cu, Ni, Pt, W and four nitrides, with no silicide or aluminide among them. They were listed beforehand, but the model was then changed after runs on closely related cycles, and a few weren't calculated. In rev-vdW-DF2 it grew the metal in 13 of 15 that did (7 if every adsorbate crowds every other, and 4 in RPBE), though two of those were only a Cu precursor's own decomposition. The count stayed at 13 until more of nitrogen's steps were added, which made it 14, but that came after these results had been seen, so the gain is no test. It grew the metal in just 2 of 12 more that had been set aside as poorer tests. It grew a conducting nitride in 2 of 10 that did, and only from 450 °C. Of 28 that gave an oxide, another nitride or nothing, it wrongly grew the conductor in 11 (4 with that crowding), and nothing in 14. With O₂ or O₃ as the only co-reactant, all 12 processes of Co, Cu, Ni and W really gave oxides, but it gave the metal in 7. It was off by a mean 122 K (23% of the absolute temperature; +89 K with its sign) in 11 lowest reported temperatures of growth, most of all on the nitrides, against 79 K for guessing their median. In 11 temperatures of decomposition, many only bounds and none on Cu or Ni, it was off by 264 K (51%; +264 K), or 135 K (26%; +84 K) with graphite, against 66 K. Those figures count as 650 °C the 2 that didn't grow below that, and the 7 that didn't decompose (1 with graphite)."], "members": [{"member": "Ni(CH2CHCH2)2", "note": "None up to 923 K in rev-vdW-DF2, r²SCAN+rVV10 and optB88-vdW. Perhaps lower in RPBE. With shared crowding, 323 K. The cycles already deposit from 323 K in r²SCAN+rVV10 (solid C), and only the favouring of that solid keeps this from counting. How much of it would form wasn't calculated. Any metal from the precursor by itself grows at this compound face's rates, though it would soon cover the face, so such growth may be false. As the precursor lands, a ligand already lets go of much of its hold on the metal, so its binding includes that, and its first barriers aren't those of the whole molecule. Whether a search finds such a form is partly chance, and can make similar precursors' binding differ by over 2 eV. The precursor's carbon has no sink in the model's main runs, so any that stays shuts the face, and limits the growth by assumption. A lack of deposition by the precursor alone, or a window's upper end, is therefore no sign that it's stable. In the other limit, if its carbon can also become graphite with no barrier, which may be too easy, the precursor alone first goes on depositing at 125 °C in rev-vdW-DF2. Only bare C atoms and chains become graphite, so any other fragments can jam the face, and delay that by over 100 K. In rev-vdW-DF2 at 150 to 300 °C a dose converts or removes nearly all of the main solid in the one layer within reach, so with a deeper reach it might go on.", "RPBE": 323.0}, {"member": "Ni(CH2CHCH2)Cp", "note": "None up to 923 K in rev-vdW-DF2, r²SCAN+rVV10, optB88-vdW and RPBE. Any metal from the precursor by itself grows at this compound face's rates, though it would soon cover the face, so such growth may be false. As the precursor lands, a ligand already lets go of much of its hold on the metal, so its binding includes that, and its first barriers aren't those of the whole molecule. Whether a search finds such a form is partly chance, and can make similar precursors' binding differ by over 2 eV. The precursor's carbon has no sink in the model's main runs, so any that stays shuts the face, and limits the growth by assumption. A lack of deposition by the precursor alone, or a window's upper end, is therefore no sign that it's stable. In the other limit, if its carbon can also become graphite with no barrier, which may be too easy, the precursor alone first goes on depositing at 475 °C in rev-vdW-DF2. Only bare C atoms and chains become graphite, so any other fragments can jam the face, and delay that by over 100 K. "}, {"member": "Ni(CO)4", "note": "None up to 923 K in r²SCAN+rVV10. Perhaps lower in rev-vdW-DF2, optB88-vdW and RPBE. With shared crowding, 473 K. The cycles already deposit from 423 K in r²SCAN+rVV10 (solid C), and only the favouring of that solid keeps this from counting. How much of it would form wasn't calculated. Any metal from the precursor by itself grows at this compound face's rates, though it would soon cover the face, so such growth may be false. The precursor's carbon has no sink in the model's main runs, so any that stays shuts the face, and limits the growth by assumption. A lack of deposition by the precursor alone, or a window's upper end, is therefore no sign that it's stable. In the other limit, if its carbon can also become graphite with no barrier, which may be too easy, the precursor alone first goes on depositing at 50 °C in rev-vdW-DF2. Only bare C atoms and chains become graphite, so any other fragments can jam the face, and delay that by over 100 K. ", "rev-vdW-DF2": 323.0, "optB88-vdW": 323.0, "RPBE": 323.0}, {"member": "Ni(EtCp)2", "note": "None up to 923 K in rev-vdW-DF2, r²SCAN+rVV10, optB88-vdW and RPBE. Any metal from the precursor by itself grows at this compound face's rates, though it would soon cover the face, so such growth may be false. At 600 to 625 °C in rev-vdW-DF2 the deposit rises in step with the precursor's dose, though the precursor alone deposits almost nothing. That run has only the shared steps, and may crowd the precursor's own O, N or Si differently, so either result may be false. The precursor's carbon has no sink in the model's main runs, so any that stays shuts the face, and limits the growth by assumption. A lack of deposition by the precursor alone, or a window's upper end, is therefore no sign that it's stable. In the other limit, if its carbon can also become graphite with no barrier, which may be too easy, the precursor alone first goes on depositing at 225 °C in rev-vdW-DF2. Only bare C atoms and chains become graphite, so any other fragments can jam the face, and delay that by over 100 K. Growth counts as self-limited at 400 to 500 °C in rev-vdW-DF2, though it's unlimited at a lower temperature. Only thresholds tell the two apart, so it may still rise in step with the dose. In rev-vdW-DF2 at 375 to 400 °C a dose converts or removes nearly all of the main solid in the one layer within reach, so with a deeper reach it might go on."}, {"member": "Ni(Me-amd)2", "note": "None up to 923 K in rev-vdW-DF2 and optB88-vdW. With shared crowding, 373 K. Any metal from the precursor by itself grows at this compound face's rates, though it would soon cover the face, so such growth may be false. As the precursor lands, a ligand already lets go of much of its hold on the metal, so its binding includes that, and its first barriers aren't those of the whole molecule. Whether a search finds such a form is partly chance, and can make similar precursors' binding differ by over 2 eV. The precursor's carbon has no sink in the model's main runs, so any that stays shuts the face, and limits the growth by assumption. A lack of deposition by the precursor alone, or a window's upper end, is therefore no sign that it's stable. In the other limit, if its carbon can also become graphite with no barrier, which may be too easy, the precursor alone first goes on depositing at 50 °C in rev-vdW-DF2. Only bare C atoms and chains become graphite, so any other fragments can jam the face, and delay that by over 100 K. At 125 °C in rev-vdW-DF2 the cycles don't settle, but swing, and their mean is given. Such swings need the model's uniform layer, and may not be real. In rev-vdW-DF2 at 125 to 150 °C a dose converts or removes nearly all of the main solid in the one layer within reach, so with a deeper reach it might go on.", "r²SCAN+rVV10": 348.0, "RPBE": 348.0}, {"member": "Ni(PF3)4", "note": "None up to 923 K in rev-vdW-DF2, r²SCAN+rVV10, optB88-vdW and RPBE. Any metal from the precursor by itself grows at this compound face's rates, though it would soon cover the face, so such growth may be false. Growth counts as self-limited at 125 °C in optB88-vdW, though it's unlimited at a lower temperature. Only thresholds tell the two apart, so it may still rise in step with the dose."}, {"member": "Ni(dmap)2", "note": "None up to 923 K in rev-vdW-DF2, r²SCAN+rVV10, optB88-vdW and RPBE. Any metal from the precursor by itself grows at this compound face's rates, though it would soon cover the face, so such growth may be false. The precursor's carbon has no sink in the model's main runs, so any that stays shuts the face, and limits the growth by assumption. A lack of deposition by the precursor alone, or a window's upper end, is therefore no sign that it's stable. In the other limit, if its carbon can also become graphite with no barrier, which may be too easy, the precursor alone first goes on depositing at 425 °C in rev-vdW-DF2. Only bare C atoms and chains become graphite, so any other fragments can jam the face, and delay that by over 100 K. At 125 °C in r²SCAN+rVV10 the cycles don't settle, but swing, and their mean is given. Such swings need the model's uniform layer, and may not be real."}, {"member": "Ni(iPr-amd)2", "note": "None up to 923 K in rev-vdW-DF2, r²SCAN+rVV10, optB88-vdW and RPBE. Any metal from the precursor by itself grows at this compound face's rates, though it would soon cover the face, so such growth may be false. The precursor's carbon has no sink in the model's main runs, so any that stays shuts the face, and limits the growth by assumption. A lack of deposition by the precursor alone, or a window's upper end, is therefore no sign that it's stable. In the other limit, if its carbon can also become graphite with no barrier, which may be too easy, the precursor alone first goes on depositing at 200 °C in rev-vdW-DF2. Only bare C atoms and chains become graphite, so any other fragments can jam the face, and delay that by over 100 K. At 150 °C in optB88-vdW the cycles don't settle, but swing, and their mean is given. Such swings need the model's uniform layer, and may not be real. In rev-vdW-DF2 at 150 to 275 °C a dose converts or removes nearly all of the main solid in the one layer within reach, so with a deeper reach it might go on."}, {"member": "Ni(iPr-dad)2", "note": "None up to 923 K in rev-vdW-DF2, r²SCAN+rVV10, optB88-vdW and RPBE. Any metal from the precursor by itself grows at this compound face's rates, though it would soon cover the face, so such growth may be false. At 250 to 275 °C in optB88-vdW the deposit rises in step with the precursor's dose, though the precursor alone deposits almost nothing. That run has only the shared steps, and may crowd the precursor's own O, N or Si differently, so either result may be false. The precursor's carbon has no sink in the model's main runs, so any that stays shuts the face, and limits the growth by assumption. A lack of deposition by the precursor alone, or a window's upper end, is therefore no sign that it's stable. In the other limit, if its carbon can also become graphite with no barrier, which may be too easy, the precursor alone first goes on depositing at 225 °C in rev-vdW-DF2. Only bare C atoms and chains become graphite, so any other fragments can jam the face, and delay that by over 100 K. Growth counts as self-limited at 325 to 650 °C in r²SCAN+rVV10, though it's unlimited at a lower temperature. Only thresholds tell the two apart, so it may still rise in step with the dose. In rev-vdW-DF2 at 300 °C a dose converts or removes nearly all of the main solid in the one layer within reach, so with a deeper reach it might go on."}, {"member": "Ni(tmeda)Cl2", "note": "None up to 923 K in rev-vdW-DF2, r²SCAN+rVV10, optB88-vdW and RPBE. With shared crowding, 348 K. Any metal from the precursor by itself grows at this compound face's rates, though it would soon cover the face, so such growth may be false. The precursor's carbon has no sink in the model's main runs, so any that stays shuts the face, and limits the growth by assumption. A lack of deposition by the precursor alone, or a window's upper end, is therefore no sign that it's stable. In the other limit, if its carbon can also become graphite with no barrier, which may be too easy, the precursor alone first goes on depositing at 350 °C in rev-vdW-DF2. Only bare C atoms and chains become graphite, so any other fragments can jam the face, and delay that by over 100 K. NiCl2 leaves as fast as its vapour pressure in the model allows at 350 to 375 °C in r²SCAN+rVV10. That rate is an upper bound, and the pressure can be several powers of ten off, so any etching, onset or end of growth there is unsure. Each functional takes free Ni(tmeda)Cl2 at its own lowest spin, with 0 unpaired electrons in rev-vdW-DF2, but 2 in r²SCAN+rVV10 and 2 in RPBE. On the face they all began from rev-vdW-DF2's spin, so one that favours another may bind it too weakly, by up to several tenths of an eV. In rev-vdW-DF2 at 50 to 400 °C a dose converts or removes nearly all of the main solid in the one layer within reach, so with a deeper reach it might go on. Near or below the simulated amounts of Cl* and Si*, DFT's layers rebuild the face or react, so their saturation is unsure, and a real face may go on reacting."}, {"member": "NiCl2", "note": "None up to 923 K in rev-vdW-DF2, r²SCAN+rVV10, optB88-vdW and RPBE. For this halide the functionals may err downhill. rev-vdW-DF2's enthalpy of NiCl2(g) → Ni(s) + Cl2(g) at 25 °C is 0.29 eV, 63% under CCSD(T)'s 0.78 (which uses the metal's measured sublimation), and optB88-vdW's is near it. So their growth, above all by the precursor alone, may be false or begin too cold. Any metal from the precursor by itself grows at this compound face's rates, though it would soon cover the face, so such growth may be false. In rev-vdW-DF2 NiCl2's dose is over 10,000 times its vapour pressure at 50 to 275 °C, so it would probably just condense there. The model doesn't let it, so any growth there may be false. Growth counts as self-limited at 400 to 650 °C in RPBE, though it's unlimited at a lower temperature. Only thresholds tell the two apart, so it may still rise in step with the dose. In rev-vdW-DF2 at 50 to 400 °C a dose converts or removes nearly all of the main solid in the one layer within reach, so with a deeper reach it might go on. Near or below the simulated amounts of Cl* and Si*, DFT's layers rebuild the face or react, so their saturation is unsure, and a real face may go on reacting."}, {"member": "NiCp(NO)", "note": "None up to 923 K in rev-vdW-DF2, r²SCAN+rVV10, optB88-vdW and RPBE. The cycles already deposit from 323 K in r²SCAN+rVV10 (solid Si3N4), and only the favouring of that solid keeps this from counting. How much of it would form wasn't calculated. As the precursor lands, a ligand already lets go of much of its hold on the metal, so its binding includes that, and its first barriers aren't those of the whole molecule. Whether a search finds such a form is partly chance, and can make similar precursors' binding differ by over 2 eV. The precursor's carbon has no sink in the model's main runs, so any that stays shuts the face, and limits the growth by assumption. A lack of deposition by the precursor alone, or a window's upper end, is therefore no sign that it's stable. In the other limit, if its carbon can also become graphite with no barrier, which may be too easy, the precursor alone first goes on depositing at 475 °C in rev-vdW-DF2. Only bare C atoms and chains become graphite, so any other fragments can jam the face, and delay that by over 100 K. "}, {"member": "NiCp2", "note": "None up to 923 K in rev-vdW-DF2, r²SCAN+rVV10, optB88-vdW and RPBE. The precursor's carbon has no sink in the model's main runs, so any that stays shuts the face, and limits the growth by assumption. A lack of deposition by the precursor alone, or a window's upper end, is therefore no sign that it's stable. In the other limit, if its carbon can also become graphite with no barrier, which may be too easy, the precursor alone first goes on depositing at 450 °C in rev-vdW-DF2. Only bare C atoms and chains become graphite, so any other fragments can jam the face, and delay that by over 100 K. "}]}, {"quantity": "the lowest temperature at which the precursor by itself goes on depositing its metal, or a carbide, nitride, oxide or phosphide of it, in K", "methods_and_checks": ["Our own mean-field simulations of thermal ALD on one face of the film, every 25 °C from 50 to 650 °C, with rate constants from plane-wave DFT: rev-vdW-DF2's structures and vibrations, and each functional's single points. Doses are 10 Pa of the precursor for 2 s and 100 Pa of each co-reactant for 10 s. optB88-vdW is close kin to rev-vdW-DF2, and RPBE has no dispersion, which can give a molecule a false barrier to landing. The model has only the film's own surface and buries free carbon only where a quantity says so, so it can miss the decomposition that ends a real window. It assumes that by-products never return, so that an uphill cycle can run, that a dose of Si or B limits itself, and that just one layer of a compound film can react in a cycle, and mixes freely. It also assumes that H and a co-reactant's own species don't crowd the precursor's, though in DFT's layers they do. Many windows rest on that, so a note gives rev-vdW-DF2's value with shared crowding where it differs. Each cycle has its own list of steps, whose choice can change a carbon-bearing precursor's growth hundreds of times, and decide whether there is any. A full layer can jam, since a step's products need their whole size in it, which can give a false lack of growth. Growth can be very sensitive to those sizes: making one residue 7% smaller cut one cycle's a hundredfold, and giving fragments that differ only in H their own sizes, in place of one, moved some onsets by over 200 K, in several functionals alike. Growth counts as the film's where it's near its composition, the precursor doesn't go on depositing with its residues, and no one foreign solid stays favoured, with over one atom a nm² of its foreign elements on the face, through all the doses (in unlimited growth, the precursor's) of the last cycle, or of most of the last ones where they swing. One usually is after some dose, so a real film may be impure. Growth doesn't count as self-limited where a longer dose of the precursor, or of a co-reactant with Al or Zn, was found to raise the deposit steeply, to several layers. All four functionals put every checked deposition from a halide, a carbonyl or RuO4 too far uphill, by about half of its enthalpy's mean size, so a lack of growth, or etching, may be false even where they agree. This model missed our pass mark against published processes (70% of each outcome right, and temperatures within 50 K, better than guessing their median and 75% in order). So did an earlier version, whose cases guided its changes. It ran at its own doses, on flat faces, and is fitted to no case, but wasn't built blind to any. Growth counted, self-limited or not, at any temperature that the paper tried, unless one foreign solid stayed favoured. The figures are rev-vdW-DF2's. Its new cases are too few for a pass. Of 6 processes that grew the metal, it grew it in 3, but all of those are just old cases with one more dose. In 6 that grew an oxide or a nitride, it grew no metal, but nothing else either. For 7 precursors, its temperatures of decomposition were a mean 219 K from the published ones (42% of the absolute temperature; +162 K with its sign), or 120 K (23%; +40 K) if their carbon can become graphite, against 85 K for guessing their median. Many of the published ones are only upper bounds, and one is disputed. On the old cases, which are no test of the changes, it grew the metal in 19 of the 24 that did (RPBE in 4, and rev-vdW-DF2 in 2 if every adsorbate crowds every other), and wrongly in 3 of the 11 that didn't. It was off by 78 K (16%; +58 K) in 18 lowest reported temperatures of growth, against 47 K for guessing, and by 267 K (50%; +255 K) in 8 of decomposition, or 126 K (24%; +37 K) with graphite, against 86 K. Temperatures outside 50 to 650 °C count as those ends, and without graphite 9 of the 15 precursors didn't decompose below 650 °C. Most of the processes that grew the metal burn the ligands of Ru, Rh or Ir, and none confirms the model's growth from a chloride, or of a silicide or an aluminide. The model also missed our pass mark on published processes for Co, Cu, Ni, Pt, W and four nitrides, with no silicide or aluminide among them. They were listed beforehand, but the model was then changed after runs on closely related cycles, and a few weren't calculated. In rev-vdW-DF2 it grew the metal in 13 of 15 that did (7 if every adsorbate crowds every other, and 4 in RPBE), though two of those were only a Cu precursor's own decomposition. The count stayed at 13 until more of nitrogen's steps were added, which made it 14, but that came after these results had been seen, so the gain is no test. It grew the metal in just 2 of 12 more that had been set aside as poorer tests. It grew a conducting nitride in 2 of 10 that did, and only from 450 °C. Of 28 that gave an oxide, another nitride or nothing, it wrongly grew the conductor in 11 (4 with that crowding), and nothing in 14. With O₂ or O₃ as the only co-reactant, all 12 processes of Co, Cu, Ni and W really gave oxides, but it gave the metal in 7. It was off by a mean 122 K (23% of the absolute temperature; +89 K with its sign) in 11 lowest reported temperatures of growth, most of all on the nitrides, against 79 K for guessing their median. In 11 temperatures of decomposition, many only bounds and none on Cu or Ni, it was off by 264 K (51%; +264 K), or 135 K (26%; +84 K) with graphite, against 66 K. Those figures count as 650 °C the 2 that didn't grow below that, and the 7 that didn't decompose (1 with graphite)."], "members": [{"member": "Ni(CH2CHCH2)2", "note": "With shared crowding, 323 K. Any metal from the precursor by itself grows at this compound face's rates, though it would soon cover the face, so such growth may be false. As the precursor lands, a ligand already lets go of much of its hold on the metal, so its binding includes that, and its first barriers aren't those of the whole molecule. Whether a search finds such a form is partly chance, and can make similar precursors' binding differ by over 2 eV. The precursor's carbon has no sink in the model's main runs, so any that stays shuts the face, and limits the growth by assumption. A lack of deposition by the precursor alone, or a window's upper end, is therefore no sign that it's stable. In the other limit, if its carbon can also become graphite with no barrier, which may be too easy, the precursor alone first goes on depositing at 125 °C in rev-vdW-DF2. Only bare C atoms and chains become graphite, so any other fragments can jam the face, and delay that by over 100 K.", "rev-vdW-DF2": 398.0, "r²SCAN+rVV10": 423.0, "optB88-vdW": 398.0, "RPBE": 373.0}, {"member": "Ni(CH2CHCH2)Cp", "note": "No temperature can be given in rev-vdW-DF2, optB88-vdW and RPBE. With shared crowding, 673 K. Any metal from the precursor by itself grows at this compound face's rates, though it would soon cover the face, so such growth may be false. As the precursor lands, a ligand already lets go of much of its hold on the metal, so its binding includes that, and its first barriers aren't those of the whole molecule. Whether a search finds such a form is partly chance, and can make similar precursors' binding differ by over 2 eV. The precursor's carbon has no sink in the model's main runs, so any that stays shuts the face, and limits the growth by assumption. A lack of deposition by the precursor alone, or a window's upper end, is therefore no sign that it's stable. In the other limit, if its carbon can also become graphite with no barrier, which may be too easy, the precursor alone first goes on depositing at 475 °C in rev-vdW-DF2. Only bare C atoms and chains become graphite, so any other fragments can jam the face, and delay that by over 100 K.", "r²SCAN+rVV10": 873.0}, {"member": "Ni(CO)4", "note": "Perhaps lower in rev-vdW-DF2, r²SCAN+rVV10, optB88-vdW and RPBE. Any metal from the precursor by itself grows at this compound face's rates, though it would soon cover the face, so such growth may be false. The precursor's carbon has no sink in the model's main runs, so any that stays shuts the face, and limits the growth by assumption. A lack of deposition by the precursor alone, or a window's upper end, is therefore no sign that it's stable. In the other limit, if its carbon can also become graphite with no barrier, which may be too easy, the precursor alone first goes on depositing at 50 °C in rev-vdW-DF2. Only bare C atoms and chains become graphite, so any other fragments can jam the face, and delay that by over 100 K.", "rev-vdW-DF2": 323.0, "r²SCAN+rVV10": 323.0, "optB88-vdW": 323.0, "RPBE": 323.0}, {"member": "Ni(EtCp)2", "note": "No temperature can be given in r²SCAN+rVV10 and RPBE. Any metal from the precursor by itself grows at this compound face's rates, though it would soon cover the face, so such growth may be false. At 600 to 625 °C in rev-vdW-DF2 the deposit rises in step with the precursor's dose, though the precursor alone deposits almost nothing. That run has only the shared steps, and may crowd the precursor's own O, N or Si differently, so either result may be false. The precursor's carbon has no sink in the model's main runs, so any that stays shuts the face, and limits the growth by assumption. A lack of deposition by the precursor alone, or a window's upper end, is therefore no sign that it's stable. In the other limit, if its carbon can also become graphite with no barrier, which may be too easy, the precursor alone first goes on depositing at 225 °C in rev-vdW-DF2. Only bare C atoms and chains become graphite, so any other fragments can jam the face, and delay that by over 100 K.", "rev-vdW-DF2": 498.0, "optB88-vdW": 498.0}, {"member": "Ni(Me-amd)2", "note": "Perhaps lower in rev-vdW-DF2, r²SCAN+rVV10, optB88-vdW and RPBE. Any metal from the precursor by itself grows at this compound face's rates, though it would soon cover the face, so such growth may be false. As the precursor lands, a ligand already lets go of much of its hold on the metal, so its binding includes that, and its first barriers aren't those of the whole molecule. Whether a search finds such a form is partly chance, and can make similar precursors' binding differ by over 2 eV. The precursor's carbon has no sink in the model's main runs, so any that stays shuts the face, and limits the growth by assumption. A lack of deposition by the precursor alone, or a window's upper end, is therefore no sign that it's stable. In the other limit, if its carbon can also become graphite with no barrier, which may be too easy, the precursor alone first goes on depositing at 50 °C in rev-vdW-DF2. Only bare C atoms and chains become graphite, so any other fragments can jam the face, and delay that by over 100 K.", "rev-vdW-DF2": 323.0, "r²SCAN+rVV10": 323.0, "optB88-vdW": 323.0, "RPBE": 323.0}, {"member": "Ni(PF3)4", "note": "None up to 923 K in RPBE. Perhaps lower in r²SCAN+rVV10. Any metal from the precursor by itself grows at this compound face's rates, though it would soon cover the face, so such growth may be false.", "rev-vdW-DF2": 348.0, "r²SCAN+rVV10": 323.0, "optB88-vdW": 348.0}, {"member": "Ni(dmap)2", "note": "No temperature can be given in RPBE. With shared crowding, 323 K. Any metal from the precursor by itself grows at this compound face's rates, though it would soon cover the face, so such growth may be false. The precursor's carbon has no sink in the model's main runs, so any that stays shuts the face, and limits the growth by assumption. A lack of deposition by the precursor alone, or a window's upper end, is therefore no sign that it's stable. In the other limit, if its carbon can also become graphite with no barrier, which may be too easy, the precursor alone first goes on depositing at 425 °C in rev-vdW-DF2. Only bare C atoms and chains become graphite, so any other fragments can jam the face, and delay that by over 100 K.", "rev-vdW-DF2": 698.0, "r²SCAN+rVV10": 748.0, "optB88-vdW": 723.0}, {"member": "Ni(iPr-amd)2", "note": "No temperature can be given in RPBE. Perhaps lower in optB88-vdW. With shared crowding, 323 K. Any metal from the precursor by itself grows at this compound face's rates, though it would soon cover the face, so such growth may be false. The precursor's carbon has no sink in the model's main runs, so any that stays shuts the face, and limits the growth by assumption. A lack of deposition by the precursor alone, or a window's upper end, is therefore no sign that it's stable. In the other limit, if its carbon can also become graphite with no barrier, which may be too easy, the precursor alone first goes on depositing at 200 °C in rev-vdW-DF2. Only bare C atoms and chains become graphite, so any other fragments can jam the face, and delay that by over 100 K.", "rev-vdW-DF2": 473.0, "r²SCAN+rVV10": 548.0, "optB88-vdW": 323.0}, {"member": "Ni(iPr-dad)2", "note": "No temperature can be given in RPBE. With shared crowding, 523 K. Any metal from the precursor by itself grows at this compound face's rates, though it would soon cover the face, so such growth may be false. At 250 to 275 °C in optB88-vdW the deposit rises in step with the precursor's dose, though the precursor alone deposits almost nothing. That run has only the shared steps, and may crowd the precursor's own O, N or Si differently, so either result may be false. The precursor's carbon has no sink in the model's main runs, so any that stays shuts the face, and limits the growth by assumption. A lack of deposition by the precursor alone, or a window's upper end, is therefore no sign that it's stable. In the other limit, if its carbon can also become graphite with no barrier, which may be too easy, the precursor alone first goes on depositing at 225 °C in rev-vdW-DF2. Only bare C atoms and chains become graphite, so any other fragments can jam the face, and delay that by over 100 K.", "rev-vdW-DF2": 498.0, "r²SCAN+rVV10": 548.0, "optB88-vdW": 473.0}, {"member": "Ni(tmeda)Cl2", "note": "With shared crowding, 673 K. Any metal from the precursor by itself grows at this compound face's rates, though it would soon cover the face, so such growth may be false. The precursor's carbon has no sink in the model's main runs, so any that stays shuts the face, and limits the growth by assumption. A lack of deposition by the precursor alone, or a window's upper end, is therefore no sign that it's stable. In the other limit, if its carbon can also become graphite with no barrier, which may be too easy, the precursor alone first goes on depositing at 350 °C in rev-vdW-DF2. Only bare C atoms and chains become graphite, so any other fragments can jam the face, and delay that by over 100 K. NiCl2 leaves as fast as its vapour pressure in the model allows at 350 to 375 °C in r²SCAN+rVV10. That rate is an upper bound, and the pressure can be several powers of ten off, so any etching, onset or end of growth there is unsure. Each functional takes free Ni(tmeda)Cl2 at its own lowest spin, with 0 unpaired electrons in rev-vdW-DF2, but 2 in r²SCAN+rVV10 and 2 in RPBE. On the face they all began from rev-vdW-DF2's spin, so one that favours another may bind it too weakly, by up to several tenths of an eV. Near or below the simulated amounts of Cl*, DFT's layers rebuild the face or react, so their saturation is unsure, and a real face may go on reacting.", "rev-vdW-DF2": 623.0, "r²SCAN+rVV10": 723.0, "optB88-vdW": 673.0, "RPBE": 848.0}, {"member": "NiCl2", "note": "For this halide the functionals may err downhill. rev-vdW-DF2's enthalpy of NiCl2(g) → Ni(s) + Cl2(g) at 25 °C is 0.29 eV, 63% under CCSD(T)'s 0.78 (which uses the metal's measured sublimation), and optB88-vdW's is near it. So their growth, above all by the precursor alone, may be false or begin too cold. Any metal from the precursor by itself grows at this compound face's rates, though it would soon cover the face, so such growth may be false. In rev-vdW-DF2 NiCl2's dose is over 10,000 times its vapour pressure at 50 to 275 °C, so it would probably just condense there. The model doesn't let it, so any growth there may be false. Near or below the simulated amounts of Cl*, DFT's layers rebuild the face or react, so their saturation is unsure, and a real face may go on reacting.", "rev-vdW-DF2": 448.0, "r²SCAN+rVV10": 923.0, "optB88-vdW": 498.0, "RPBE": 898.0}, {"member": "NiCp(NO)", "note": "No temperature can be given in rev-vdW-DF2, r²SCAN+rVV10, optB88-vdW and RPBE. With shared crowding, 798 K. As the precursor lands, a ligand already lets go of much of its hold on the metal, so its binding includes that, and its first barriers aren't those of the whole molecule. Whether a search finds such a form is partly chance, and can make similar precursors' binding differ by over 2 eV. The precursor's carbon has no sink in the model's main runs, so any that stays shuts the face, and limits the growth by assumption. A lack of deposition by the precursor alone, or a window's upper end, is therefore no sign that it's stable. In the other limit, if its carbon can also become graphite with no barrier, which may be too easy, the precursor alone first goes on depositing at 475 °C in rev-vdW-DF2. Only bare C atoms and chains become graphite, so any other fragments can jam the face, and delay that by over 100 K."}, {"member": "NiCp2", "note": "No temperature can be given in rev-vdW-DF2, r²SCAN+rVV10, optB88-vdW and RPBE. With shared crowding, 798 K. The precursor's carbon has no sink in the model's main runs, so any that stays shuts the face, and limits the growth by assumption. A lack of deposition by the precursor alone, or a window's upper end, is therefore no sign that it's stable. In the other limit, if its carbon can also become graphite with no barrier, which may be too easy, the precursor alone first goes on depositing at 450 °C in rev-vdW-DF2. Only bare C atoms and chains become graphite, so any other fragments can jam the face, and delay that by over 100 K."}], "agreement": {"margin": 25.0, "all methods but RPBE": {"on_each_member's_sign": {"agree": 10, "disagree": 0}, "on_each_pair's_order": {"agree": 29, "disagree": 4, "too_close_to_tell": 12}}, "all methods": {"on_each_member's_sign": {"agree": 10, "disagree": 0}, "on_each_pair's_order": {"agree": 29, "disagree": 4, "too_close_to_tell": 12}}, "r²SCAN+rVV10 against rev-vdW-DF2": {"on_each_member's_sign": {"agree": 9, "disagree": 0}, "on_each_pair's_order": {"agree": 27, "disagree": 3, "too_close_to_tell": 6}, "mean_difference": 83.3, "mean_absolute_difference_as_percent_of_the_mean_size": 19.4, "mean_absolute_difference_in_changes_between_members_as_percent_of_their_mean_size": 89.2}, "optB88-vdW against rev-vdW-DF2": {"on_each_member's_sign": {"agree": 10, "disagree": 0}, "on_each_pair's_order": {"agree": 32, "disagree": 1, "too_close_to_tell": 12}, "mean_difference": -5.0, "mean_absolute_difference_as_percent_of_the_mean_size": 6.5, "mean_absolute_difference_in_changes_between_members_as_percent_of_their_mean_size": 37.4}, "RPBE against rev-vdW-DF2": {"on_each_member's_sign": {"agree": 5, "disagree": 0}, "on_each_pair's_order": {"agree": 8, "disagree": 1, "too_close_to_tell": 1}, "mean_difference": 130.0, "mean_absolute_difference_as_percent_of_the_mean_size": 33.1, "mean_absolute_difference_in_changes_between_members_as_percent_of_their_mean_size": 162.1}}}, {"quantity": "the lowest temperature at which one dose of the precursor by itself leaves a C atom a nm² in broken ligands, in K", "methods_and_checks": ["Our own mean-field simulations of thermal ALD on one face of the film, every 25 °C from 50 to 650 °C, with rate constants from plane-wave DFT: rev-vdW-DF2's structures and vibrations, and each functional's single points. Doses are 10 Pa of the precursor for 2 s and 100 Pa of each co-reactant for 10 s. optB88-vdW is close kin to rev-vdW-DF2, and RPBE has no dispersion, which can give a molecule a false barrier to landing. The model has only the film's own surface and buries free carbon only where a quantity says so, so it can miss the decomposition that ends a real window. It assumes that by-products never return, so that an uphill cycle can run, that a dose of Si or B limits itself, and that just one layer of a compound film can react in a cycle, and mixes freely. It also assumes that H and a co-reactant's own species don't crowd the precursor's, though in DFT's layers they do. Many windows rest on that, so a note gives rev-vdW-DF2's value with shared crowding where it differs. Each cycle has its own list of steps, whose choice can change a carbon-bearing precursor's growth hundreds of times, and decide whether there is any. A full layer can jam, since a step's products need their whole size in it, which can give a false lack of growth. Growth can be very sensitive to those sizes: making one residue 7% smaller cut one cycle's a hundredfold, and giving fragments that differ only in H their own sizes, in place of one, moved some onsets by over 200 K, in several functionals alike. Growth counts as the film's where it's near its composition, the precursor doesn't go on depositing with its residues, and no one foreign solid stays favoured, with over one atom a nm² of its foreign elements on the face, through all the doses (in unlimited growth, the precursor's) of the last cycle, or of most of the last ones where they swing. One usually is after some dose, so a real film may be impure. Growth doesn't count as self-limited where a longer dose of the precursor, or of a co-reactant with Al or Zn, was found to raise the deposit steeply, to several layers. All four functionals put every checked deposition from a halide, a carbonyl or RuO4 too far uphill, by about half of its enthalpy's mean size, so a lack of growth, or etching, may be false even where they agree. This model missed our pass mark against published processes (70% of each outcome right, and temperatures within 50 K, better than guessing their median and 75% in order). So did an earlier version, whose cases guided its changes. It ran at its own doses, on flat faces, and is fitted to no case, but wasn't built blind to any. Growth counted, self-limited or not, at any temperature that the paper tried, unless one foreign solid stayed favoured. The figures are rev-vdW-DF2's. Its new cases are too few for a pass. Of 6 processes that grew the metal, it grew it in 3, but all of those are just old cases with one more dose. In 6 that grew an oxide or a nitride, it grew no metal, but nothing else either. For 7 precursors, its temperatures of decomposition were a mean 219 K from the published ones (42% of the absolute temperature; +162 K with its sign), or 120 K (23%; +40 K) if their carbon can become graphite, against 85 K for guessing their median. Many of the published ones are only upper bounds, and one is disputed. On the old cases, which are no test of the changes, it grew the metal in 19 of the 24 that did (RPBE in 4, and rev-vdW-DF2 in 2 if every adsorbate crowds every other), and wrongly in 3 of the 11 that didn't. It was off by 78 K (16%; +58 K) in 18 lowest reported temperatures of growth, against 47 K for guessing, and by 267 K (50%; +255 K) in 8 of decomposition, or 126 K (24%; +37 K) with graphite, against 86 K. Temperatures outside 50 to 650 °C count as those ends, and without graphite 9 of the 15 precursors didn't decompose below 650 °C. Most of the processes that grew the metal burn the ligands of Ru, Rh or Ir, and none confirms the model's growth from a chloride, or of a silicide or an aluminide. The model also missed our pass mark on published processes for Co, Cu, Ni, Pt, W and four nitrides, with no silicide or aluminide among them. They were listed beforehand, but the model was then changed after runs on closely related cycles, and a few weren't calculated. In rev-vdW-DF2 it grew the metal in 13 of 15 that did (7 if every adsorbate crowds every other, and 4 in RPBE), though two of those were only a Cu precursor's own decomposition. The count stayed at 13 until more of nitrogen's steps were added, which made it 14, but that came after these results had been seen, so the gain is no test. It grew the metal in just 2 of 12 more that had been set aside as poorer tests. It grew a conducting nitride in 2 of 10 that did, and only from 450 °C. Of 28 that gave an oxide, another nitride or nothing, it wrongly grew the conductor in 11 (4 with that crowding), and nothing in 14. With O₂ or O₃ as the only co-reactant, all 12 processes of Co, Cu, Ni and W really gave oxides, but it gave the metal in 7. It was off by a mean 122 K (23% of the absolute temperature; +89 K with its sign) in 11 lowest reported temperatures of growth, most of all on the nitrides, against 79 K for guessing their median. In 11 temperatures of decomposition, many only bounds and none on Cu or Ni, it was off by 264 K (51%; +264 K), or 135 K (26%; +84 K) with graphite, against 66 K. Those figures count as 650 °C the 2 that didn't grow below that, and the 7 that didn't decompose (1 with graphite)."], "members": [{"member": "Ni(CH2CHCH2)2", "note": "Perhaps lower in rev-vdW-DF2, r²SCAN+rVV10, optB88-vdW and RPBE. Any metal from the precursor by itself grows at this compound face's rates, though it would soon cover the face, so such growth may be false. As the precursor lands, a ligand already lets go of much of its hold on the metal, so its binding includes that, and its first barriers aren't those of the whole molecule. Whether a search finds such a form is partly chance, and can make similar precursors' binding differ by over 2 eV. The precursor's carbon has no sink in the model's main runs, so any that stays shuts the face, and limits the growth by assumption. A lack of deposition by the precursor alone, or a window's upper end, is therefore no sign that it's stable. In the other limit, if its carbon can also become graphite with no barrier, which may be too easy, the precursor alone first goes on depositing at 125 °C in rev-vdW-DF2. Only bare C atoms and chains become graphite, so any other fragments can jam the face, and delay that by over 100 K.", "rev-vdW-DF2": 323.0, "r²SCAN+rVV10": 323.0, "optB88-vdW": 323.0, "RPBE": 323.0}, {"member": "Ni(CH2CHCH2)Cp", "note": "Perhaps lower in rev-vdW-DF2, r²SCAN+rVV10, optB88-vdW and RPBE. Any metal from the precursor by itself grows at this compound face's rates, though it would soon cover the face, so such growth may be false. As the precursor lands, a ligand already lets go of much of its hold on the metal, so its binding includes that, and its first barriers aren't those of the whole molecule. Whether a search finds such a form is partly chance, and can make similar precursors' binding differ by over 2 eV. The precursor's carbon has no sink in the model's main runs, so any that stays shuts the face, and limits the growth by assumption. A lack of deposition by the precursor alone, or a window's upper end, is therefore no sign that it's stable. In the other limit, if its carbon can also become graphite with no barrier, which may be too easy, the precursor alone first goes on depositing at 475 °C in rev-vdW-DF2. Only bare C atoms and chains become graphite, so any other fragments can jam the face, and delay that by over 100 K.", "rev-vdW-DF2": 323.0, "r²SCAN+rVV10": 323.0, "optB88-vdW": 323.0, "RPBE": 323.0}, {"member": "Ni(CO)4", "note": "None up to 923 K in rev-vdW-DF2, r²SCAN+rVV10, optB88-vdW and RPBE. Any metal from the precursor by itself grows at this compound face's rates, though it would soon cover the face, so such growth may be false. The precursor's carbon has no sink in the model's main runs, so any that stays shuts the face, and limits the growth by assumption. A lack of deposition by the precursor alone, or a window's upper end, is therefore no sign that it's stable. In the other limit, if its carbon can also become graphite with no barrier, which may be too easy, the precursor alone first goes on depositing at 50 °C in rev-vdW-DF2. Only bare C atoms and chains become graphite, so any other fragments can jam the face, and delay that by over 100 K."}, {"member": "Ni(EtCp)2", "note": "None up to 923 K in RPBE. Perhaps lower in rev-vdW-DF2, r²SCAN+rVV10 and optB88-vdW. Any metal from the precursor by itself grows at this compound face's rates, though it would soon cover the face, so such growth may be false. At 600 to 625 °C in rev-vdW-DF2 the deposit rises in step with the precursor's dose, though the precursor alone deposits almost nothing. That run has only the shared steps, and may crowd the precursor's own O, N or Si differently, so either result may be false. The precursor's carbon has no sink in the model's main runs, so any that stays shuts the face, and limits the growth by assumption. A lack of deposition by the precursor alone, or a window's upper end, is therefore no sign that it's stable. In the other limit, if its carbon can also become graphite with no barrier, which may be too easy, the precursor alone first goes on depositing at 225 °C in rev-vdW-DF2. Only bare C atoms and chains become graphite, so any other fragments can jam the face, and delay that by over 100 K.", "rev-vdW-DF2": 323.0, "r²SCAN+rVV10": 323.0, "optB88-vdW": 323.0}, {"member": "Ni(Me-amd)2", "note": "Perhaps lower in rev-vdW-DF2, r²SCAN+rVV10, optB88-vdW and RPBE. Any metal from the precursor by itself grows at this compound face's rates, though it would soon cover the face, so such growth may be false. As the precursor lands, a ligand already lets go of much of its hold on the metal, so its binding includes that, and its first barriers aren't those of the whole molecule. Whether a search finds such a form is partly chance, and can make similar precursors' binding differ by over 2 eV. The precursor's carbon has no sink in the model's main runs, so any that stays shuts the face, and limits the growth by assumption. A lack of deposition by the precursor alone, or a window's upper end, is therefore no sign that it's stable. In the other limit, if its carbon can also become graphite with no barrier, which may be too easy, the precursor alone first goes on depositing at 50 °C in rev-vdW-DF2. Only bare C atoms and chains become graphite, so any other fragments can jam the face, and delay that by over 100 K.", "rev-vdW-DF2": 323.0, "r²SCAN+rVV10": 323.0, "optB88-vdW": 323.0, "RPBE": 323.0}, {"member": "Ni(dmap)2", "note": "None up to 923 K in RPBE. Perhaps lower in rev-vdW-DF2, r²SCAN+rVV10 and optB88-vdW. With shared crowding, 373 K. Any metal from the precursor by itself grows at this compound face's rates, though it would soon cover the face, so such growth may be false. The precursor's carbon has no sink in the model's main runs, so any that stays shuts the face, and limits the growth by assumption. A lack of deposition by the precursor alone, or a window's upper end, is therefore no sign that it's stable. In the other limit, if its carbon can also become graphite with no barrier, which may be too easy, the precursor alone first goes on depositing at 425 °C in rev-vdW-DF2. Only bare C atoms and chains become graphite, so any other fragments can jam the face, and delay that by over 100 K.", "rev-vdW-DF2": 323.0, "r²SCAN+rVV10": 323.0, "optB88-vdW": 323.0}, {"member": "Ni(iPr-amd)2", "note": "None up to 923 K in RPBE. Perhaps lower in rev-vdW-DF2, r²SCAN+rVV10 and optB88-vdW. Any metal from the precursor by itself grows at this compound face's rates, though it would soon cover the face, so such growth may be false. The precursor's carbon has no sink in the model's main runs, so any that stays shuts the face, and limits the growth by assumption. A lack of deposition by the precursor alone, or a window's upper end, is therefore no sign that it's stable. In the other limit, if its carbon can also become graphite with no barrier, which may be too easy, the precursor alone first goes on depositing at 200 °C in rev-vdW-DF2. Only bare C atoms and chains become graphite, so any other fragments can jam the face, and delay that by over 100 K.", "rev-vdW-DF2": 323.0, "r²SCAN+rVV10": 323.0, "optB88-vdW": 323.0}, {"member": "Ni(iPr-dad)2", "note": "None up to 923 K in RPBE. Perhaps lower in rev-vdW-DF2. Any metal from the precursor by itself grows at this compound face's rates, though it would soon cover the face, so such growth may be false. At 250 to 275 °C in optB88-vdW the deposit rises in step with the precursor's dose, though the precursor alone deposits almost nothing. That run has only the shared steps, and may crowd the precursor's own O, N or Si differently, so either result may be false. The precursor's carbon has no sink in the model's main runs, so any that stays shuts the face, and limits the growth by assumption. A lack of deposition by the precursor alone, or a window's upper end, is therefore no sign that it's stable. In the other limit, if its carbon can also become graphite with no barrier, which may be too easy, the precursor alone first goes on depositing at 225 °C in rev-vdW-DF2. Only bare C atoms and chains become graphite, so any other fragments can jam the face, and delay that by over 100 K.", "rev-vdW-DF2": 323.0, "r²SCAN+rVV10": 348.0, "optB88-vdW": 348.0}, {"member": "Ni(tmeda)Cl2", "note": "None up to 923 K in RPBE. With shared crowding, 698 K. Any metal from the precursor by itself grows at this compound face's rates, though it would soon cover the face, so such growth may be false. The precursor's carbon has no sink in the model's main runs, so any that stays shuts the face, and limits the growth by assumption. A lack of deposition by the precursor alone, or a window's upper end, is therefore no sign that it's stable. In the other limit, if its carbon can also become graphite with no barrier, which may be too easy, the precursor alone first goes on depositing at 350 °C in rev-vdW-DF2. Only bare C atoms and chains become graphite, so any other fragments can jam the face, and delay that by over 100 K. NiCl2 leaves as fast as its vapour pressure in the model allows at 350 to 375 °C in r²SCAN+rVV10. That rate is an upper bound, and the pressure can be several powers of ten off, so any etching, onset or end of growth there is unsure. Each functional takes free Ni(tmeda)Cl2 at its own lowest spin, with 0 unpaired electrons in rev-vdW-DF2, but 2 in r²SCAN+rVV10 and 2 in RPBE. On the face they all began from rev-vdW-DF2's spin, so one that favours another may bind it too weakly, by up to several tenths of an eV. Near or below the simulated amounts of Cl*, DFT's layers rebuild the face or react, so their saturation is unsure, and a real face may go on reacting.", "rev-vdW-DF2": 598.0, "r²SCAN+rVV10": 598.0, "optB88-vdW": 648.0}, {"member": "NiCp(NO)", "note": "With shared crowding, 473 K. As the precursor lands, a ligand already lets go of much of its hold on the metal, so its binding includes that, and its first barriers aren't those of the whole molecule. Whether a search finds such a form is partly chance, and can make similar precursors' binding differ by over 2 eV. The precursor's carbon has no sink in the model's main runs, so any that stays shuts the face, and limits the growth by assumption. A lack of deposition by the precursor alone, or a window's upper end, is therefore no sign that it's stable. In the other limit, if its carbon can also become graphite with no barrier, which may be too easy, the precursor alone first goes on depositing at 475 °C in rev-vdW-DF2. Only bare C atoms and chains become graphite, so any other fragments can jam the face, and delay that by over 100 K.", "rev-vdW-DF2": 398.0, "r²SCAN+rVV10": 423.0, "optB88-vdW": 373.0, "RPBE": 373.0}, {"member": "NiCp2", "note": "None up to 923 K in RPBE. Perhaps lower in rev-vdW-DF2, r²SCAN+rVV10 and optB88-vdW. With shared crowding, 373 K. The precursor's carbon has no sink in the model's main runs, so any that stays shuts the face, and limits the growth by assumption. A lack of deposition by the precursor alone, or a window's upper end, is therefore no sign that it's stable. In the other limit, if its carbon can also become graphite with no barrier, which may be too easy, the precursor alone first goes on depositing at 450 °C in rev-vdW-DF2. Only bare C atoms and chains become graphite, so any other fragments can jam the face, and delay that by over 100 K.", "rev-vdW-DF2": 323.0, "r²SCAN+rVV10": 323.0, "optB88-vdW": 323.0}], "agreement": {"margin": 25.0, "all methods but RPBE": {"on_each_member's_sign": {"agree": 10, "disagree": 0}, "on_each_pair's_order": {"agree": 16, "disagree": 0, "too_close_to_tell": 29}}, "all methods": {"on_each_member's_sign": {"agree": 10, "disagree": 0}, "on_each_pair's_order": {"agree": 16, "disagree": 0, "too_close_to_tell": 29}}, "r²SCAN+rVV10 against rev-vdW-DF2": {"on_each_member's_sign": {"agree": 10, "disagree": 0}, "on_each_pair's_order": {"agree": 17, "disagree": 0, "too_close_to_tell": 28}, "mean_difference": 5.0, "mean_absolute_difference_as_percent_of_the_mean_size": 1.4, "mean_absolute_difference_in_changes_between_members_as_percent_of_their_mean_size": 13.3}, "optB88-vdW against rev-vdW-DF2": {"on_each_member's_sign": {"agree": 10, "disagree": 0}, "on_each_pair's_order": {"agree": 16, "disagree": 0, "too_close_to_tell": 29}, "mean_difference": 5.0, "mean_absolute_difference_as_percent_of_the_mean_size": 2.8, "mean_absolute_difference_in_changes_between_members_as_percent_of_their_mean_size": 28.3}, "RPBE against rev-vdW-DF2": {"on_each_member's_sign": {"agree": 4, "disagree": 0}, "on_each_pair's_order": {"agree": 3, "disagree": 0, "too_close_to_tell": 3}, "mean_difference": -6.25, "mean_absolute_difference_as_percent_of_the_mean_size": 1.8, "mean_absolute_difference_in_changes_between_members_as_percent_of_their_mean_size": 33.3}}}, {"quantity": "the lowest temperature at which the precursor by itself goes on depositing if its carbon can also become graphite with no barrier, in K", "methods_and_checks": ["Our own mean-field simulations of thermal ALD on one face of the film, every 25 °C from 50 to 650 °C, with rate constants from plane-wave DFT: rev-vdW-DF2's structures and vibrations, and each functional's single points. Doses are 10 Pa of the precursor for 2 s and 100 Pa of each co-reactant for 10 s. optB88-vdW is close kin to rev-vdW-DF2, and RPBE has no dispersion, which can give a molecule a false barrier to landing. The model has only the film's own surface and buries free carbon only where a quantity says so, so it can miss the decomposition that ends a real window. It assumes that by-products never return, so that an uphill cycle can run, that a dose of Si or B limits itself, and that just one layer of a compound film can react in a cycle, and mixes freely. It also assumes that H and a co-reactant's own species don't crowd the precursor's, though in DFT's layers they do. Many windows rest on that, so a note gives rev-vdW-DF2's value with shared crowding where it differs. Each cycle has its own list of steps, whose choice can change a carbon-bearing precursor's growth hundreds of times, and decide whether there is any. A full layer can jam, since a step's products need their whole size in it, which can give a false lack of growth. Growth can be very sensitive to those sizes: making one residue 7% smaller cut one cycle's a hundredfold, and giving fragments that differ only in H their own sizes, in place of one, moved some onsets by over 200 K, in several functionals alike. Growth counts as the film's where it's near its composition, the precursor doesn't go on depositing with its residues, and no one foreign solid stays favoured, with over one atom a nm² of its foreign elements on the face, through all the doses (in unlimited growth, the precursor's) of the last cycle, or of most of the last ones where they swing. One usually is after some dose, so a real film may be impure. Growth doesn't count as self-limited where a longer dose of the precursor, or of a co-reactant with Al or Zn, was found to raise the deposit steeply, to several layers. All four functionals put every checked deposition from a halide, a carbonyl or RuO4 too far uphill, by about half of its enthalpy's mean size, so a lack of growth, or etching, may be false even where they agree. This model missed our pass mark against published processes (70% of each outcome right, and temperatures within 50 K, better than guessing their median and 75% in order). So did an earlier version, whose cases guided its changes. It ran at its own doses, on flat faces, and is fitted to no case, but wasn't built blind to any. Growth counted, self-limited or not, at any temperature that the paper tried, unless one foreign solid stayed favoured. The figures are rev-vdW-DF2's. Its new cases are too few for a pass. Of 6 processes that grew the metal, it grew it in 3, but all of those are just old cases with one more dose. In 6 that grew an oxide or a nitride, it grew no metal, but nothing else either. For 7 precursors, its temperatures of decomposition were a mean 219 K from the published ones (42% of the absolute temperature; +162 K with its sign), or 120 K (23%; +40 K) if their carbon can become graphite, against 85 K for guessing their median. Many of the published ones are only upper bounds, and one is disputed. On the old cases, which are no test of the changes, it grew the metal in 19 of the 24 that did (RPBE in 4, and rev-vdW-DF2 in 2 if every adsorbate crowds every other), and wrongly in 3 of the 11 that didn't. It was off by 78 K (16%; +58 K) in 18 lowest reported temperatures of growth, against 47 K for guessing, and by 267 K (50%; +255 K) in 8 of decomposition, or 126 K (24%; +37 K) with graphite, against 86 K. Temperatures outside 50 to 650 °C count as those ends, and without graphite 9 of the 15 precursors didn't decompose below 650 °C. Most of the processes that grew the metal burn the ligands of Ru, Rh or Ir, and none confirms the model's growth from a chloride, or of a silicide or an aluminide. The model also missed our pass mark on published processes for Co, Cu, Ni, Pt, W and four nitrides, with no silicide or aluminide among them. They were listed beforehand, but the model was then changed after runs on closely related cycles, and a few weren't calculated. In rev-vdW-DF2 it grew the metal in 13 of 15 that did (7 if every adsorbate crowds every other, and 4 in RPBE), though two of those were only a Cu precursor's own decomposition. The count stayed at 13 until more of nitrogen's steps were added, which made it 14, but that came after these results had been seen, so the gain is no test. It grew the metal in just 2 of 12 more that had been set aside as poorer tests. It grew a conducting nitride in 2 of 10 that did, and only from 450 °C. Of 28 that gave an oxide, another nitride or nothing, it wrongly grew the conductor in 11 (4 with that crowding), and nothing in 14. With O₂ or O₃ as the only co-reactant, all 12 processes of Co, Cu, Ni and W really gave oxides, but it gave the metal in 7. It was off by a mean 122 K (23% of the absolute temperature; +89 K with its sign) in 11 lowest reported temperatures of growth, most of all on the nitrides, against 79 K for guessing their median. In 11 temperatures of decomposition, many only bounds and none on Cu or Ni, it was off by 264 K (51%; +264 K), or 135 K (26%; +84 K) with graphite, against 66 K. Those figures count as 650 °C the 2 that didn't grow below that, and the 7 that didn't decompose (1 with graphite)."], "members": [{"member": "Ni(CH2CHCH2)2", "note": "With shared crowding, 323 K. Any metal from the precursor by itself grows at this compound face's rates, though it would soon cover the face, so such growth may be false. As the precursor lands, a ligand already lets go of much of its hold on the metal, so its binding includes that, and its first barriers aren't those of the whole molecule. Whether a search finds such a form is partly chance, and can make similar precursors' binding differ by over 2 eV. The precursor's carbon has no sink in the model's main runs, so any that stays shuts the face, and limits the growth by assumption. A lack of deposition by the precursor alone, or a window's upper end, is therefore no sign that it's stable. In the other limit, if its carbon can also become graphite with no barrier, which may be too easy, the precursor alone first goes on depositing at 125 °C in rev-vdW-DF2. Only bare C atoms and chains become graphite, so any other fragments can jam the face, and delay that by over 100 K.", "rev-vdW-DF2": 398.0, "r²SCAN+rVV10": 423.0, "optB88-vdW": 398.0, "RPBE": 373.0}, {"member": "Ni(CH2CHCH2)Cp", "note": "With shared crowding, 673 K. Any metal from the precursor by itself grows at this compound face's rates, though it would soon cover the face, so such growth may be false. As the precursor lands, a ligand already lets go of much of its hold on the metal, so its binding includes that, and its first barriers aren't those of the whole molecule. Whether a search finds such a form is partly chance, and can make similar precursors' binding differ by over 2 eV. The precursor's carbon has no sink in the model's main runs, so any that stays shuts the face, and limits the growth by assumption. A lack of deposition by the precursor alone, or a window's upper end, is therefore no sign that it's stable. In the other limit, if its carbon can also become graphite with no barrier, which may be too easy, the precursor alone first goes on depositing at 475 °C in rev-vdW-DF2. Only bare C atoms and chains become graphite, so any other fragments can jam the face, and delay that by over 100 K.", "rev-vdW-DF2": 748.0, "r²SCAN+rVV10": 773.0, "optB88-vdW": 748.0, "RPBE": 748.0}, {"member": "Ni(CO)4", "note": "Perhaps lower in rev-vdW-DF2, r²SCAN+rVV10, optB88-vdW and RPBE. Any metal from the precursor by itself grows at this compound face's rates, though it would soon cover the face, so such growth may be false. The precursor's carbon has no sink in the model's main runs, so any that stays shuts the face, and limits the growth by assumption. A lack of deposition by the precursor alone, or a window's upper end, is therefore no sign that it's stable. In the other limit, if its carbon can also become graphite with no barrier, which may be too easy, the precursor alone first goes on depositing at 50 °C in rev-vdW-DF2. Only bare C atoms and chains become graphite, so any other fragments can jam the face, and delay that by over 100 K.", "rev-vdW-DF2": 323.0, "r²SCAN+rVV10": 323.0, "optB88-vdW": 323.0, "RPBE": 323.0}, {"member": "Ni(EtCp)2", "note": "No temperature can be given in RPBE. Any metal from the precursor by itself grows at this compound face's rates, though it would soon cover the face, so such growth may be false. At 600 to 625 °C in rev-vdW-DF2 the deposit rises in step with the precursor's dose, though the precursor alone deposits almost nothing. That run has only the shared steps, and may crowd the precursor's own O, N or Si differently, so either result may be false. The precursor's carbon has no sink in the model's main runs, so any that stays shuts the face, and limits the growth by assumption. A lack of deposition by the precursor alone, or a window's upper end, is therefore no sign that it's stable. In the other limit, if its carbon can also become graphite with no barrier, which may be too easy, the precursor alone first goes on depositing at 225 °C in rev-vdW-DF2. Only bare C atoms and chains become graphite, so any other fragments can jam the face, and delay that by over 100 K.", "rev-vdW-DF2": 498.0, "r²SCAN+rVV10": 748.0, "optB88-vdW": 498.0}, {"member": "Ni(Me-amd)2", "note": "Perhaps lower in rev-vdW-DF2, r²SCAN+rVV10, optB88-vdW and RPBE. Any metal from the precursor by itself grows at this compound face's rates, though it would soon cover the face, so such growth may be false. As the precursor lands, a ligand already lets go of much of its hold on the metal, so its binding includes that, and its first barriers aren't those of the whole molecule. Whether a search finds such a form is partly chance, and can make similar precursors' binding differ by over 2 eV. The precursor's carbon has no sink in the model's main runs, so any that stays shuts the face, and limits the growth by assumption. A lack of deposition by the precursor alone, or a window's upper end, is therefore no sign that it's stable. In the other limit, if its carbon can also become graphite with no barrier, which may be too easy, the precursor alone first goes on depositing at 50 °C in rev-vdW-DF2. Only bare C atoms and chains become graphite, so any other fragments can jam the face, and delay that by over 100 K.", "rev-vdW-DF2": 323.0, "r²SCAN+rVV10": 323.0, "optB88-vdW": 323.0, "RPBE": 323.0}, {"member": "Ni(dmap)2", "note": "With shared crowding, 323 K. Any metal from the precursor by itself grows at this compound face's rates, though it would soon cover the face, so such growth may be false. The precursor's carbon has no sink in the model's main runs, so any that stays shuts the face, and limits the growth by assumption. A lack of deposition by the precursor alone, or a window's upper end, is therefore no sign that it's stable. In the other limit, if its carbon can also become graphite with no barrier, which may be too easy, the precursor alone first goes on depositing at 425 °C in rev-vdW-DF2. Only bare C atoms and chains become graphite, so any other fragments can jam the face, and delay that by over 100 K.", "rev-vdW-DF2": 698.0, "r²SCAN+rVV10": 748.0, "optB88-vdW": 698.0, "RPBE": 923.0}, {"member": "Ni(iPr-amd)2", "note": "No temperature can be given in RPBE. Perhaps lower in optB88-vdW. With shared crowding, 323 K. Any metal from the precursor by itself grows at this compound face's rates, though it would soon cover the face, so such growth may be false. The precursor's carbon has no sink in the model's main runs, so any that stays shuts the face, and limits the growth by assumption. A lack of deposition by the precursor alone, or a window's upper end, is therefore no sign that it's stable. In the other limit, if its carbon can also become graphite with no barrier, which may be too easy, the precursor alone first goes on depositing at 200 °C in rev-vdW-DF2. Only bare C atoms and chains become graphite, so any other fragments can jam the face, and delay that by over 100 K.", "rev-vdW-DF2": 473.0, "r²SCAN+rVV10": 548.0, "optB88-vdW": 323.0}, {"member": "Ni(iPr-dad)2", "note": "No temperature can be given in RPBE. Any metal from the precursor by itself grows at this compound face's rates, though it would soon cover the face, so such growth may be false. At 250 to 275 °C in optB88-vdW the deposit rises in step with the precursor's dose, though the precursor alone deposits almost nothing. That run has only the shared steps, and may crowd the precursor's own O, N or Si differently, so either result may be false. The precursor's carbon has no sink in the model's main runs, so any that stays shuts the face, and limits the growth by assumption. A lack of deposition by the precursor alone, or a window's upper end, is therefore no sign that it's stable. In the other limit, if its carbon can also become graphite with no barrier, which may be too easy, the precursor alone first goes on depositing at 225 °C in rev-vdW-DF2. Only bare C atoms and chains become graphite, so any other fragments can jam the face, and delay that by over 100 K.", "rev-vdW-DF2": 498.0, "r²SCAN+rVV10": 523.0, "optB88-vdW": 473.0}, {"member": "Ni(tmeda)Cl2", "note": "With shared crowding, 673 K. Any metal from the precursor by itself grows at this compound face's rates, though it would soon cover the face, so such growth may be false. The precursor's carbon has no sink in the model's main runs, so any that stays shuts the face, and limits the growth by assumption. A lack of deposition by the precursor alone, or a window's upper end, is therefore no sign that it's stable. In the other limit, if its carbon can also become graphite with no barrier, which may be too easy, the precursor alone first goes on depositing at 350 °C in rev-vdW-DF2. Only bare C atoms and chains become graphite, so any other fragments can jam the face, and delay that by over 100 K. NiCl2 leaves as fast as its vapour pressure in the model allows at 350 to 375 °C in r²SCAN+rVV10. That rate is an upper bound, and the pressure can be several powers of ten off, so any etching, onset or end of growth there is unsure. Each functional takes free Ni(tmeda)Cl2 at its own lowest spin, with 0 unpaired electrons in rev-vdW-DF2, but 2 in r²SCAN+rVV10 and 2 in RPBE. On the face they all began from rev-vdW-DF2's spin, so one that favours another may bind it too weakly, by up to several tenths of an eV. Near or below the simulated amounts of Cl*, DFT's layers rebuild the face or react, so their saturation is unsure, and a real face may go on reacting.", "rev-vdW-DF2": 623.0, "r²SCAN+rVV10": 723.0, "optB88-vdW": 673.0, "RPBE": 848.0}, {"member": "NiCp(NO)", "note": "With shared crowding, 723 K. As the precursor lands, a ligand already lets go of much of its hold on the metal, so its binding includes that, and its first barriers aren't those of the whole molecule. Whether a search finds such a form is partly chance, and can make similar precursors' binding differ by over 2 eV. The precursor's carbon has no sink in the model's main runs, so any that stays shuts the face, and limits the growth by assumption. A lack of deposition by the precursor alone, or a window's upper end, is therefore no sign that it's stable. In the other limit, if its carbon can also become graphite with no barrier, which may be too easy, the precursor alone first goes on depositing at 475 °C in rev-vdW-DF2. Only bare C atoms and chains become graphite, so any other fragments can jam the face, and delay that by over 100 K.", "rev-vdW-DF2": 748.0, "r²SCAN+rVV10": 748.0, "optB88-vdW": 748.0, "RPBE": 698.0}, {"member": "NiCp2", "note": "No temperature can be given in RPBE. With shared crowding, 748 K. The precursor's carbon has no sink in the model's main runs, so any that stays shuts the face, and limits the growth by assumption. A lack of deposition by the precursor alone, or a window's upper end, is therefore no sign that it's stable. In the other limit, if its carbon can also become graphite with no barrier, which may be too easy, the precursor alone first goes on depositing at 450 °C in rev-vdW-DF2. Only bare C atoms and chains become graphite, so any other fragments can jam the face, and delay that by over 100 K.", "rev-vdW-DF2": 723.0, "r²SCAN+rVV10": 748.0, "optB88-vdW": 723.0}], "agreement": {"margin": 25.0, "all methods but RPBE": {"on_each_member's_sign": {"agree": 11, "disagree": 0}, "on_each_pair's_order": {"agree": 34, "disagree": 1, "too_close_to_tell": 20}}, "all methods": {"on_each_member's_sign": {"agree": 11, "disagree": 0}, "on_each_pair's_order": {"agree": 33, "disagree": 5, "too_close_to_tell": 17}}, "r²SCAN+rVV10 against rev-vdW-DF2": {"on_each_member's_sign": {"agree": 11, "disagree": 0}, "on_each_pair's_order": {"agree": 37, "disagree": 0, "too_close_to_tell": 18}, "mean_difference": 52.3, "mean_absolute_difference_as_percent_of_the_mean_size": 9.5, "mean_absolute_difference_in_changes_between_members_as_percent_of_their_mean_size": 35.8}, "optB88-vdW against rev-vdW-DF2": {"on_each_member's_sign": {"agree": 11, "disagree": 0}, "on_each_pair's_order": {"agree": 43, "disagree": 1, "too_close_to_tell": 11}, "mean_difference": -11.4, "mean_absolute_difference_as_percent_of_the_mean_size": 3.7, "mean_absolute_difference_in_changes_between_members_as_percent_of_their_mean_size": 20.5}, "RPBE against rev-vdW-DF2": {"on_each_member's_sign": {"agree": 7, "disagree": 0}, "on_each_pair's_order": {"agree": 15, "disagree": 4, "too_close_to_tell": 2}, "mean_difference": 53.6, "mean_absolute_difference_as_percent_of_the_mean_size": 13.6, "mean_absolute_difference_in_changes_between_members_as_percent_of_their_mean_size": 54.6}}}, {"quantity": "the width of the film's window of self-limited growth up to 400 °C, in K (25 for each temperature in it)", "methods_and_checks": ["Our own mean-field simulations of thermal ALD on one face of the film, every 25 °C from 50 to 650 °C, with rate constants from plane-wave DFT: rev-vdW-DF2's structures and vibrations, and each functional's single points. Doses are 10 Pa of the precursor for 2 s and 100 Pa of each co-reactant for 10 s. optB88-vdW is close kin to rev-vdW-DF2, and RPBE has no dispersion, which can give a molecule a false barrier to landing. The model has only the film's own surface and buries free carbon only where a quantity says so, so it can miss the decomposition that ends a real window. It assumes that by-products never return, so that an uphill cycle can run, that a dose of Si or B limits itself, and that just one layer of a compound film can react in a cycle, and mixes freely. It also assumes that H and a co-reactant's own species don't crowd the precursor's, though in DFT's layers they do. Many windows rest on that, so a note gives rev-vdW-DF2's value with shared crowding where it differs. Each cycle has its own list of steps, whose choice can change a carbon-bearing precursor's growth hundreds of times, and decide whether there is any. A full layer can jam, since a step's products need their whole size in it, which can give a false lack of growth. Growth can be very sensitive to those sizes: making one residue 7% smaller cut one cycle's a hundredfold, and giving fragments that differ only in H their own sizes, in place of one, moved some onsets by over 200 K, in several functionals alike. Growth counts as the film's where it's near its composition, the precursor doesn't go on depositing with its residues, and no one foreign solid stays favoured, with over one atom a nm² of its foreign elements on the face, through all the doses (in unlimited growth, the precursor's) of the last cycle, or of most of the last ones where they swing. One usually is after some dose, so a real film may be impure. Growth doesn't count as self-limited where a longer dose of the precursor, or of a co-reactant with Al or Zn, was found to raise the deposit steeply, to several layers. All four functionals put every checked deposition from a halide, a carbonyl or RuO4 too far uphill, by about half of its enthalpy's mean size, so a lack of growth, or etching, may be false even where they agree. This model missed our pass mark against published processes (70% of each outcome right, and temperatures within 50 K, better than guessing their median and 75% in order). So did an earlier version, whose cases guided its changes. It ran at its own doses, on flat faces, and is fitted to no case, but wasn't built blind to any. Growth counted, self-limited or not, at any temperature that the paper tried, unless one foreign solid stayed favoured. The figures are rev-vdW-DF2's. Its new cases are too few for a pass. Of 6 processes that grew the metal, it grew it in 3, but all of those are just old cases with one more dose. In 6 that grew an oxide or a nitride, it grew no metal, but nothing else either. For 7 precursors, its temperatures of decomposition were a mean 219 K from the published ones (42% of the absolute temperature; +162 K with its sign), or 120 K (23%; +40 K) if their carbon can become graphite, against 85 K for guessing their median. Many of the published ones are only upper bounds, and one is disputed. On the old cases, which are no test of the changes, it grew the metal in 19 of the 24 that did (RPBE in 4, and rev-vdW-DF2 in 2 if every adsorbate crowds every other), and wrongly in 3 of the 11 that didn't. It was off by 78 K (16%; +58 K) in 18 lowest reported temperatures of growth, against 47 K for guessing, and by 267 K (50%; +255 K) in 8 of decomposition, or 126 K (24%; +37 K) with graphite, against 86 K. Temperatures outside 50 to 650 °C count as those ends, and without graphite 9 of the 15 precursors didn't decompose below 650 °C. Most of the processes that grew the metal burn the ligands of Ru, Rh or Ir, and none confirms the model's growth from a chloride, or of a silicide or an aluminide. The model also missed our pass mark on published processes for Co, Cu, Ni, Pt, W and four nitrides, with no silicide or aluminide among them. They were listed beforehand, but the model was then changed after runs on closely related cycles, and a few weren't calculated. In rev-vdW-DF2 it grew the metal in 13 of 15 that did (7 if every adsorbate crowds every other, and 4 in RPBE), though two of those were only a Cu precursor's own decomposition. The count stayed at 13 until more of nitrogen's steps were added, which made it 14, but that came after these results had been seen, so the gain is no test. It grew the metal in just 2 of 12 more that had been set aside as poorer tests. It grew a conducting nitride in 2 of 10 that did, and only from 450 °C. Of 28 that gave an oxide, another nitride or nothing, it wrongly grew the conductor in 11 (4 with that crowding), and nothing in 14. With O₂ or O₃ as the only co-reactant, all 12 processes of Co, Cu, Ni and W really gave oxides, but it gave the metal in 7. It was off by a mean 122 K (23% of the absolute temperature; +89 K with its sign) in 11 lowest reported temperatures of growth, most of all on the nitrides, against 79 K for guessing their median. In 11 temperatures of decomposition, many only bounds and none on Cu or Ni, it was off by 264 K (51%; +264 K), or 135 K (26%; +84 K) with graphite, against 66 K. Those figures count as 650 °C the 2 that didn't grow below that, and the 7 that didn't decompose (1 with graphite)."], "members": [{"member": "Ni(CH2CHCH2)2", "note": "Any metal from the precursor by itself grows at this compound face's rates, though it would soon cover the face, so such growth may be false. As the precursor lands, a ligand already lets go of much of its hold on the metal, so its binding includes that, and its first barriers aren't those of the whole molecule. Whether a search finds such a form is partly chance, and can make similar precursors' binding differ by over 2 eV. The precursor's carbon has no sink in the model's main runs, so any that stays shuts the face, and limits the growth by assumption. A lack of deposition by the precursor alone, or a window's upper end, is therefore no sign that it's stable. In the other limit, if its carbon can also become graphite with no barrier, which may be too easy, the precursor alone first goes on depositing at 125 °C in rev-vdW-DF2. Only bare C atoms and chains become graphite, so any other fragments can jam the face, and delay that by over 100 K. In rev-vdW-DF2 at 150 to 300 °C a dose converts or removes nearly all of the main solid in the one layer within reach, so with a deeper reach it might go on.", "rev-vdW-DF2": 0.0, "r²SCAN+rVV10": 0.0, "optB88-vdW": 0.0, "RPBE": 25.0}, {"member": "Ni(CH2CHCH2)Cp", "note": "Any metal from the precursor by itself grows at this compound face's rates, though it would soon cover the face, so such growth may be false. As the precursor lands, a ligand already lets go of much of its hold on the metal, so its binding includes that, and its first barriers aren't those of the whole molecule. Whether a search finds such a form is partly chance, and can make similar precursors' binding differ by over 2 eV. The precursor's carbon has no sink in the model's main runs, so any that stays shuts the face, and limits the growth by assumption. A lack of deposition by the precursor alone, or a window's upper end, is therefore no sign that it's stable. In the other limit, if its carbon can also become graphite with no barrier, which may be too easy, the precursor alone first goes on depositing at 475 °C in rev-vdW-DF2. Only bare C atoms and chains become graphite, so any other fragments can jam the face, and delay that by over 100 K. ", "rev-vdW-DF2": 0.0, "r²SCAN+rVV10": 0.0, "optB88-vdW": 0.0, "RPBE": 0.0}, {"member": "Ni(CO)4", "note": "Any metal from the precursor by itself grows at this compound face's rates, though it would soon cover the face, so such growth may be false. The precursor's carbon has no sink in the model's main runs, so any that stays shuts the face, and limits the growth by assumption. A lack of deposition by the precursor alone, or a window's upper end, is therefore no sign that it's stable. In the other limit, if its carbon can also become graphite with no barrier, which may be too easy, the precursor alone first goes on depositing at 50 °C in rev-vdW-DF2. Only bare C atoms and chains become graphite, so any other fragments can jam the face, and delay that by over 100 K. ", "rev-vdW-DF2": 0.0, "r²SCAN+rVV10": 0.0, "optB88-vdW": 0.0, "RPBE": 0.0}, {"member": "Ni(EtCp)2", "note": "Any metal from the precursor by itself grows at this compound face's rates, though it would soon cover the face, so such growth may be false. At 600 to 625 °C in rev-vdW-DF2 the deposit rises in step with the precursor's dose, though the precursor alone deposits almost nothing. That run has only the shared steps, and may crowd the precursor's own O, N or Si differently, so either result may be false. The precursor's carbon has no sink in the model's main runs, so any that stays shuts the face, and limits the growth by assumption. A lack of deposition by the precursor alone, or a window's upper end, is therefore no sign that it's stable. In the other limit, if its carbon can also become graphite with no barrier, which may be too easy, the precursor alone first goes on depositing at 225 °C in rev-vdW-DF2. Only bare C atoms and chains become graphite, so any other fragments can jam the face, and delay that by over 100 K. Growth counts as self-limited at 400 to 500 °C in rev-vdW-DF2, though it's unlimited at a lower temperature. Only thresholds tell the two apart, so it may still rise in step with the dose. In rev-vdW-DF2 at 375 to 400 °C a dose converts or removes nearly all of the main solid in the one layer within reach, so with a deeper reach it might go on.", "rev-vdW-DF2": 0.0, "r²SCAN+rVV10": 0.0, "optB88-vdW": 0.0, "RPBE": 0.0}, {"member": "Ni(Me-amd)2", "note": "Any metal from the precursor by itself grows at this compound face's rates, though it would soon cover the face, so such growth may be false. As the precursor lands, a ligand already lets go of much of its hold on the metal, so its binding includes that, and its first barriers aren't those of the whole molecule. Whether a search finds such a form is partly chance, and can make similar precursors' binding differ by over 2 eV. The precursor's carbon has no sink in the model's main runs, so any that stays shuts the face, and limits the growth by assumption. A lack of deposition by the precursor alone, or a window's upper end, is therefore no sign that it's stable. In the other limit, if its carbon can also become graphite with no barrier, which may be too easy, the precursor alone first goes on depositing at 50 °C in rev-vdW-DF2. Only bare C atoms and chains become graphite, so any other fragments can jam the face, and delay that by over 100 K. At 125 °C in rev-vdW-DF2 the cycles don't settle, but swing, and their mean is given. Such swings need the model's uniform layer, and may not be real. In rev-vdW-DF2 at 125 to 150 °C a dose converts or removes nearly all of the main solid in the one layer within reach, so with a deeper reach it might go on.", "rev-vdW-DF2": 0.0, "r²SCAN+rVV10": 0.0, "optB88-vdW": 0.0, "RPBE": 0.0}, {"member": "Ni(PF3)4", "note": "Any metal from the precursor by itself grows at this compound face's rates, though it would soon cover the face, so such growth may be false. Growth counts as self-limited at 125 °C in optB88-vdW, though it's unlimited at a lower temperature. Only thresholds tell the two apart, so it may still rise in step with the dose.", "rev-vdW-DF2": 0.0, "r²SCAN+rVV10": 0.0, "optB88-vdW": 0.0, "RPBE": 0.0}, {"member": "Ni(dmap)2", "note": "Any metal from the precursor by itself grows at this compound face's rates, though it would soon cover the face, so such growth may be false. The precursor's carbon has no sink in the model's main runs, so any that stays shuts the face, and limits the growth by assumption. A lack of deposition by the precursor alone, or a window's upper end, is therefore no sign that it's stable. In the other limit, if its carbon can also become graphite with no barrier, which may be too easy, the precursor alone first goes on depositing at 425 °C in rev-vdW-DF2. Only bare C atoms and chains become graphite, so any other fragments can jam the face, and delay that by over 100 K. At 125 °C in r²SCAN+rVV10 the cycles don't settle, but swing, and their mean is given. Such swings need the model's uniform layer, and may not be real.", "rev-vdW-DF2": 0.0, "r²SCAN+rVV10": 0.0, "optB88-vdW": 0.0, "RPBE": 0.0}, {"member": "Ni(iPr-amd)2", "note": "Any metal from the precursor by itself grows at this compound face's rates, though it would soon cover the face, so such growth may be false. The precursor's carbon has no sink in the model's main runs, so any that stays shuts the face, and limits the growth by assumption. A lack of deposition by the precursor alone, or a window's upper end, is therefore no sign that it's stable. In the other limit, if its carbon can also become graphite with no barrier, which may be too easy, the precursor alone first goes on depositing at 200 °C in rev-vdW-DF2. Only bare C atoms and chains become graphite, so any other fragments can jam the face, and delay that by over 100 K. At 150 °C in optB88-vdW the cycles don't settle, but swing, and their mean is given. Such swings need the model's uniform layer, and may not be real. In rev-vdW-DF2 at 150 to 275 °C a dose converts or removes nearly all of the main solid in the one layer within reach, so with a deeper reach it might go on.", "rev-vdW-DF2": 0.0, "r²SCAN+rVV10": 0.0, "optB88-vdW": 0.0, "RPBE": 0.0}, {"member": "Ni(iPr-dad)2", "note": "Any metal from the precursor by itself grows at this compound face's rates, though it would soon cover the face, so such growth may be false. At 250 to 275 °C in optB88-vdW the deposit rises in step with the precursor's dose, though the precursor alone deposits almost nothing. That run has only the shared steps, and may crowd the precursor's own O, N or Si differently, so either result may be false. The precursor's carbon has no sink in the model's main runs, so any that stays shuts the face, and limits the growth by assumption. A lack of deposition by the precursor alone, or a window's upper end, is therefore no sign that it's stable. In the other limit, if its carbon can also become graphite with no barrier, which may be too easy, the precursor alone first goes on depositing at 225 °C in rev-vdW-DF2. Only bare C atoms and chains become graphite, so any other fragments can jam the face, and delay that by over 100 K. Growth counts as self-limited at 325 to 650 °C in r²SCAN+rVV10, though it's unlimited at a lower temperature. Only thresholds tell the two apart, so it may still rise in step with the dose. In rev-vdW-DF2 at 300 °C a dose converts or removes nearly all of the main solid in the one layer within reach, so with a deeper reach it might go on.", "rev-vdW-DF2": 0.0, "r²SCAN+rVV10": 0.0, "optB88-vdW": 0.0, "RPBE": 0.0}, {"member": "Ni(tmeda)Cl2", "note": "With shared crowding, 25 K. Any metal from the precursor by itself grows at this compound face's rates, though it would soon cover the face, so such growth may be false. The precursor's carbon has no sink in the model's main runs, so any that stays shuts the face, and limits the growth by assumption. A lack of deposition by the precursor alone, or a window's upper end, is therefore no sign that it's stable. In the other limit, if its carbon can also become graphite with no barrier, which may be too easy, the precursor alone first goes on depositing at 350 °C in rev-vdW-DF2. Only bare C atoms and chains become graphite, so any other fragments can jam the face, and delay that by over 100 K. NiCl2 leaves as fast as its vapour pressure in the model allows at 350 to 375 °C in r²SCAN+rVV10. That rate is an upper bound, and the pressure can be several powers of ten off, so any etching, onset or end of growth there is unsure. Each functional takes free Ni(tmeda)Cl2 at its own lowest spin, with 0 unpaired electrons in rev-vdW-DF2, but 2 in r²SCAN+rVV10 and 2 in RPBE. On the face they all began from rev-vdW-DF2's spin, so one that favours another may bind it too weakly, by up to several tenths of an eV. In rev-vdW-DF2 at 50 to 400 °C a dose converts or removes nearly all of the main solid in the one layer within reach, so with a deeper reach it might go on. Near or below the simulated amounts of Cl* and Si*, DFT's layers rebuild the face or react, so their saturation is unsure, and a real face may go on reacting.", "rev-vdW-DF2": 0.0, "r²SCAN+rVV10": 0.0, "optB88-vdW": 0.0, "RPBE": 0.0}, {"member": "NiCl2", "note": "For this halide the functionals may err downhill. rev-vdW-DF2's enthalpy of NiCl2(g) → Ni(s) + Cl2(g) at 25 °C is 0.29 eV, 63% under CCSD(T)'s 0.78 (which uses the metal's measured sublimation), and optB88-vdW's is near it. So their growth, above all by the precursor alone, may be false or begin too cold. Any metal from the precursor by itself grows at this compound face's rates, though it would soon cover the face, so such growth may be false. In rev-vdW-DF2 NiCl2's dose is over 10,000 times its vapour pressure at 50 to 275 °C, so it would probably just condense there. The model doesn't let it, so any growth there may be false. Growth counts as self-limited at 400 to 650 °C in RPBE, though it's unlimited at a lower temperature. Only thresholds tell the two apart, so it may still rise in step with the dose. In rev-vdW-DF2 at 50 to 400 °C a dose converts or removes nearly all of the main solid in the one layer within reach, so with a deeper reach it might go on. Near or below the simulated amounts of Cl* and Si*, DFT's layers rebuild the face or react, so their saturation is unsure, and a real face may go on reacting.", "rev-vdW-DF2": 0.0, "r²SCAN+rVV10": 0.0, "optB88-vdW": 0.0, "RPBE": 0.0}, {"member": "NiCp(NO)", "note": "As the precursor lands, a ligand already lets go of much of its hold on the metal, so its binding includes that, and its first barriers aren't those of the whole molecule. Whether a search finds such a form is partly chance, and can make similar precursors' binding differ by over 2 eV. The precursor's carbon has no sink in the model's main runs, so any that stays shuts the face, and limits the growth by assumption. A lack of deposition by the precursor alone, or a window's upper end, is therefore no sign that it's stable. In the other limit, if its carbon can also become graphite with no barrier, which may be too easy, the precursor alone first goes on depositing at 475 °C in rev-vdW-DF2. Only bare C atoms and chains become graphite, so any other fragments can jam the face, and delay that by over 100 K. ", "rev-vdW-DF2": 0.0, "r²SCAN+rVV10": 0.0, "optB88-vdW": 0.0, "RPBE": 0.0}, {"member": "NiCp2", "note": "The precursor's carbon has no sink in the model's main runs, so any that stays shuts the face, and limits the growth by assumption. A lack of deposition by the precursor alone, or a window's upper end, is therefore no sign that it's stable. In the other limit, if its carbon can also become graphite with no barrier, which may be too easy, the precursor alone first goes on depositing at 450 °C in rev-vdW-DF2. Only bare C atoms and chains become graphite, so any other fragments can jam the face, and delay that by over 100 K. ", "rev-vdW-DF2": 0.0, "r²SCAN+rVV10": 0.0, "optB88-vdW": 0.0, "RPBE": 0.0}], "agreement": {"margin": 25.0, "all methods but RPBE": {"on_each_member's_sign": {"agree": 0, "disagree": 0, "too_close_to_tell": 13}, "on_each_pair's_order": {"agree": 0, "disagree": 0, "too_close_to_tell": 78}}, "all methods": {"on_each_member's_sign": {"agree": 0, "disagree": 0, "too_close_to_tell": 13}, "on_each_pair's_order": {"agree": 0, "disagree": 0, "too_close_to_tell": 78}}, "r²SCAN+rVV10 against rev-vdW-DF2": {"on_each_member's_sign": {"agree": 0, "disagree": 0, "too_close_to_tell": 13}, "on_each_pair's_order": {"agree": 0, "disagree": 0, "too_close_to_tell": 78}, "mean_difference": 0.0, "mean_absolute_difference_as_percent_of_the_mean_size": null, "mean_absolute_difference_in_changes_between_members_as_percent_of_their_mean_size": null}, "optB88-vdW against rev-vdW-DF2": {"on_each_member's_sign": {"agree": 0, "disagree": 0, "too_close_to_tell": 13}, "on_each_pair's_order": {"agree": 0, "disagree": 0, "too_close_to_tell": 78}, "mean_difference": 0.0, "mean_absolute_difference_as_percent_of_the_mean_size": null, "mean_absolute_difference_in_changes_between_members_as_percent_of_their_mean_size": null}, "RPBE against rev-vdW-DF2": {"on_each_member's_sign": {"agree": 0, "disagree": 0, "too_close_to_tell": 13}, "on_each_pair's_order": {"agree": 0, "disagree": 0, "too_close_to_tell": 78}, "mean_difference": 1.92, "mean_absolute_difference_as_percent_of_the_mean_size": null, "mean_absolute_difference_in_changes_between_members_as_percent_of_their_mean_size": null}}}]}